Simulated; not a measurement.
{"material": "amorphous Si₆₀Y₄₀ oxynitride with 14% N", "family": "silicate, aluminate and oxynitride glasses", "design": {"Al": 0, "Mg": 0, "Sr": 0, "La": 0, "Y": 40, "Sc": 0, "Ta": 0, "Ti": 0, "nitrogen": 14}, "nominal_atomic_percent": {"Si": 22.37, "Y": 14.91, "O": 53.94, "N": 8.78}, "method": "One small cell of this glass, which a learned potential quenched from the melt. r²SCAN in the DFT code relaxed the atoms without spin, in a cell whose volume the potential had set, and HSE06 was run on the result. A gap lies between a cell's highest filled and lowest empty levels at Γ, so tail and defect states count. The formation energy is from the elements' crystals and O₂ and N₂ molecules, with no correction. The quench is many orders of magnitude faster than any real melt's, and the glass has no hydrogen or pores, so a deposited film may be denser or lighter. This composition may crystallise, unmix or lose nitrogen when it is really melted.", "check_against_measurements": "None of these values has been checked against measurements.", "atoms_in_the_cell": {"N": 7, "O": 45, "Si": 18, "Y": 13}, "shows_crystalline_order": false, "formation_energy_ev_per_atom": -3.009, "r2scan_gap_ev": 3.897, "hse06_gap_ev": 4.82, "relaxation": {"converged": true, "steps": 8, "energy_change_ev": -0.11, "largest_force_left_ev_per_angstrom": 0.033}, "structure_from_the_learned_potential": {"cubic_cell_side_angstrom": 10.378, "positions_angstrom": {"N": [[9.679, 6.027, 4.564], [6.543, 2.171, 10.002], [0.808, 2.633, 0.651], [6.089, 2.983, 2.363], [8.901, 0.733, 6.97], [0.904, 8.242, 9.971], [8.722, 8.288, 8.229]], "O": [[6.876, 9.301, 6.362], [2.304, 0.313, 0.577], [9.784, 8.274, 2.896], [3.058, 7.846, 7.32], [0.204, 3.281, 3.272], [7.773, 2.059, 4.662], [3.326, 7.191, 9.785], [2.559, 1.82, 8.96], [6.612, 6.38, 8.994], [6.679, 0.019, 1.17], [8.029, 6.107, 2.568], [3.826, 4.109, 3.374], [1.404, 1.209, 5.087], [2.102, 5.736, 4.557], [7.003, 10.205, 8.776], [4.895, 5.387, 6.786], [3.742, 1.635, 4.195], [7.289, 6.623, 6.525], [0.017, 3.435, 8.392], [0.751, 5.524, 6.733], [1.542, 9.885, 7.476], [1.05, 7.958, 5.586], [7.15, 3.002, 6.934], [8.684, 2.828, 1.654], [2.038, 7.086, 1.738], [2.294, 3.272, 6.786], [3.209, 9.658, 5.517], [6.443, 4.821, 4.756], [2.58, 9.907, 3.108], [5.414, 7.367, 4.953], [4.649, 2.168, 7.029], [10.101, 0.735, 2.462], [7.78, 8.208, 4.161], [1.363, 5.52, 9.844], [5.949, 9.901, 3.896], [3.95, 3.981, 8.814], [5.121, 7.854, 1.973], [8.963, 6.728, 10.319], [3.564, 2.614, 1.115], [4.739, 10.252, 10.047], [4.776, 5.148, 1.297], [7.419, 4.437, 0.239], [9.55, 3.374, 6.03], [8.833, 5.347, 8.026], [9.134, 9.339, 0.57]], "Si": [[8.282, 2.117, 6.226], [0.775, 6.375, 5.246], [1.869, 6.923, 0.112], [2.292, 1.93, 0.292], [2.157, 8.806, 6.416], [9.545, 8.204, 9.851], [7.879, 6.769, 8.045], [8.891, 7.107, 3.557], [7.95, 9.768, 7.544], [6.409, 8.73, 4.914], [4.576, 3.651, 1.958], [5.985, 6.003, 5.779], [10.272, 2.281, 2.004], [6.257, 0.518, 10.013], [7.091, 2.978, 0.995], [9.97, 4.461, 7.232], [3.433, 2.761, 7.866], [2.699, 0.418, 4.47]], "Y": [[9.811, 4.536, 10.241], [2.933, 9.343, 9.178], [3.748, 6.408, 2.942], [5.576, 2.682, 4.952], [8.451, 4.17, 3.786], [4.646, 9.944, 2.03], [0.694, 1.489, 7.227], [6.603, 6.49, 0.84], [6.167, 3.978, 8.588], [0.917, 9.282, 1.725], [2.058, 3.395, 4.508], [2.971, 5.78, 7.98], [8.221, 9.974, 2.57]]}}, "structure_relaxed_by_dft": {"cubic_cell_side_angstrom": 10.378, "positions_angstrom": {"N": [[9.646, 6.033, 4.554], [6.564, 2.155, 10.002], [0.861, 2.649, 0.705], [6.129, 3.02, 2.371], [8.916, 0.719, 6.962], [0.915, 8.247, 9.967], [8.72, 8.276, 8.228]], "O": [[6.885, 9.31, 6.336], [2.327, 0.302, 0.558], [9.768, 8.242, 2.826], [3.025, 7.837, 7.311], [0.176, 3.293, 3.291], [7.786, 2.04, 4.646], [3.335, 7.185, 9.781], [2.563, 1.839, 8.969], [6.6, 6.386, 8.98], [6.695, 10.37, 1.158], [8.005, 6.101, 2.562], [3.818, 4.094, 3.369], [1.392, 1.218, 5.101], [2.075, 5.731, 4.572], [7.02, 10.195, 8.757], [4.862, 5.38, 6.762], [3.734, 1.664, 4.293], [7.275, 6.621, 6.516], [10.375, 3.44, 8.412], [0.713, 5.517, 6.746], [1.52, 9.882, 7.479], [1.01, 7.951, 5.582], [7.139, 2.965, 6.893], [8.714, 2.876, 1.619], [2.057, 7.121, 1.735], [2.315, 3.292, 6.816], [3.164, 9.645, 5.515], [6.435, 4.819, 4.768], [2.599, 9.983, 3.095], [5.418, 7.369, 4.95], [4.69, 2.197, 7.114], [10.087, 0.755, 2.476], [7.778, 8.214, 4.133], [1.373, 5.528, 9.87], [5.939, 9.899, 3.896], [3.963, 4.007, 8.852], [5.102, 7.83, 1.964], [9.006, 6.721, 10.339], [3.621, 2.594, 1.105], [4.76, 10.256, 10.029], [4.757, 5.151, 1.318], [7.404, 4.438, 0.217], [9.553, 3.344, 6.049], [8.798, 5.331, 8.029], [9.144, 9.37, 0.521]], "Si": [[8.3, 2.096, 6.205], [0.74, 6.363, 5.256], [1.877, 6.937, 0.116], [2.325, 1.926, 0.304], [2.12, 8.795, 6.415], [9.556, 8.194, 9.849], [7.863, 6.769, 8.034], [8.874, 7.105, 3.53], [7.964, 9.75, 7.527], [6.416, 8.724, 4.896], [4.594, 3.645, 1.97], [5.966, 6.005, 5.78], [10.274, 2.295, 2.017], [6.279, 0.497, 10.007], [7.104, 2.987, 0.981], [9.936, 4.452, 7.246], [3.446, 2.792, 7.902], [2.693, 0.433, 4.485]], "Y": [[9.821, 4.548, 10.259], [2.954, 9.326, 9.151], [3.74, 6.409, 2.942], [5.597, 2.672, 5.003], [8.421, 4.171, 3.759], [4.656, 9.92, 1.997], [0.706, 1.486, 7.241], [6.582, 6.472, 0.819], [6.183, 3.931, 8.577], [0.914, 9.318, 1.707], [2.06, 3.396, 4.515], [2.96, 5.779, 8.001], [8.229, 9.971, 2.565]]}}, "run_times": ["a learned potential's quench at 7 K/ps in LAMMPS, 4 melts to a run, 4 runs (397 to 402 atoms): 3,592 to 3,657 s each on 4 vCPUs (AMD EPYC).", "a learned potential's quench of 6 small cells in LAMMPS (78 atoms): 221 s on 4 vCPUs (AMD EPYC).", "r²SCAN relaxation, 6 runs (78 to 83 atoms): 23 to 76 s each on 16 vCPUs (Intel Xeon).", "r²SCAN single point, 6 runs (78 to 83 atoms): 7 to 12 s each on 16 vCPUs (Intel Xeon).", "HSE06 single point, 6 runs (78 to 83 atoms): 23 to 34 s each on 16 vCPUs (Intel Xeon)."]}